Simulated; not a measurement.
{"formula": "Mn3NiAs2", "space_group": "Pmc2_1", "property": "altermagnetism and spin splitting", "method": {"name": "r²SCAN", "program": "dft", "known_error": "Its classing of a given order agreed with a second analysis for all 137 antiferromagnets in our tests, so it is as sure as the calculated order and structure."}, "notes": ["These values belong to the calculated collinear order, which may well not be the real one, and another order would have others.", "The remaining notes are on the crystal's structure and ground state.", "r²SCAN can give a metal moments that are too large, or that the real one lacks, and can choose the wrong order.", "r²SCAN's large moments on Mn made several metals' volumes over 5% too large in our tests."], "values": {"is_altermagnet": false, "largest_spin_moment_within_a_sphere_μB": 3.95, "best_other_order_less_best_altermagnet_meV_per_magnetic_atom": -36}, "structure": {"cell": {"a": 3.789, "b": 7.156, "c": 6.594}, "sites": [["Mn", "2a", 0, 0.0641, 0], ["Mn", "2a", 0, 0.3155, 0.4123], ["Mn", "2b", 0.5, 0.426, 0.0775], ["Ni", "2b", 0.5, 0.1895, 0.6485], ["As", "2a", 0, 0.3626, 0.7928], ["As", "2b", 0.5, 0.12, 0.2815]], "relaxed_in": "r²SCAN", "starting_structure": "a guess, made by putting other elements into another crystal's structure, and relaxing or resizing it with learned potentials"}, "ground_state": {"method": "r²SCAN", "program": "dft", "energy_above_hull_meV_per_atom": 21, "magnetic_order": "antiferromagnetic"}, "notes_on_the_results": {"notes": ["In the calculated order, spins are opposed in all of the Mn1–Mn2 pairs at 2.78 Å and in all of the Mn2–Mn3 pairs at 2.86 Å. An element's sites are numbered as they come in the structure. The real crystal's pattern can be another.", "It isn't an altermagnet, since a translation takes one spin's atoms to the other's, which makes the two spins' bands the same at every k-point. Of the orders that were searched, the best altermagnet lies 36 meV per Mn higher. That compares the best order of each sort on the structure and k-points of the search's rougher runs, and so leaves out what each gains by relaxing."]}}